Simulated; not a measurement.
{"material": "Fm-3m RbF(100) on R-3m Ba₃V₂O₈(01-12)", "family": "junctions of semiconductors and insulators", "design": {"substrate": "Ba3V2O8", "film": "RbF", "fit": 1}, "method": "One abrupt interface between two stoichiometric slabs in vacuum, at 0 K, with the film strained to the substrate. Indices are on the axes of each space group's standard setting. Each crystal was relaxed beforehand in r²SCAN+rVV10 in VASP. The learned potential PET-MAD ranked its faces and endings, and with D3 chose the arrangement, and but for magnetic metals and some other magnets set the film's thinning and inner displacements and each slab's far face, which DFT holds as they are. r²SCAN+rVV10 in our DFT code (PAW, 480 eV, dipole correction) relaxed up to 6 Å on each side of the interface, and the same atoms of each slab alone, for up to three pairs of endings. The values are those of the pair with the highest work of separation less the cost of its two cuts, which is the potential's less what the bare slabs gain in DFT. Band edges are those of the unstrained bulk crystals in HSE06, plus any spin–orbit shift from r²SCAN in VASP, lined up by the atoms' potentials in each slab's middle, and followed to the interface along any field there.", "check_against_measurements": {"summary": "The valence offsets were compared with published measurements on 103 pairs, whatever face was measured, and the conduction offsets on 40, many of them derived from measured gaps. They were 0.91 and 0.93 eV off (root mean square). Half of the valence offsets were within 0.38 eV, but 19 missed by over 1 eV, and the worst by 3.9 eV. Sorted afterwards, those with a face that is said to be made neutral by a partly filled plane, or with a warning of a field, did no better than predicting no change, and those with a gap of over 6 eV were about 1.2 eV off. The work and the dipole are unchecked. About a fifth of the library was added after this comparison: most of its magnets, ordered alloys and semimetals, every crystal of over 24 atoms, and those with Pr, Nd or a noble gas.", "properties": {"valence offset": {"bar": "missed, with a mean error in a change of 0.92 eV, against a bar of 0.35 and 1.76 for predicting no change", "least_change_taken_as_resolved": "0.95 eV"}, "conduction offset": {"bar": "missed, with a mean error in a change of 0.70 eV, against a bar of 0.35 and 1.42 for predicting no change", "least_change_taken_as_resolved": "0.95 eV"}}}, "known_limit": "Our DFT code often warns that a k-mesh, which is shifted off Γ, lacks the crystal's symmetry. For 107 bulk crystals with that warning, the HSE06 gaps were within 0.1 eV of VASP's. Its effect on the slabs is untested.", "warnings": ["Nothing tests how far the two crystals would react in time, or whether this interface could be grown. Other faces, endings or oxygen contents can give very different values."], "caution": "Some of these results are doubtful; see the notes after them.", "substrate": {"formula": "Ba3V2O8", "space_group": "R-3m", "lattice_lengths_A": [5.751, 5.751, 21.286], "face": "(01-12)", "cells_in_the_ending": 1, "outer_planes_before_relaxing": "BaO, O at 0.5 Å, V at 1.2 Å, BaO₄ at 2.1 Å", "on_the_relaxed_bare_face": "each element's outermost atom lies at a depth of 0.0 Å for O, 0.5 Å for Ba and 1.3 Å for V", "hse06_gap_eV": 5.34, "r2scan_rvv10_gap_without_spin_orbit_coupling_eV": 4.16, "spin_orbit_coupling_included": true, "bare_ionisation_energy_eV": 6.83, "bare_electron_affinity_eV": 1.49}, "film": {"formula": "RbF", "space_group": "Fm-3m", "lattice_lengths_A": [5.588, 5.588, 5.588], "face": "(100)", "cells_in_the_ending": 1, "outer_planes_before_relaxing": "RbF, RbF at 2.8 Å", "on_the_relaxed_bare_face": "each element's outermost atom lies at a depth of 0.0 Å for Rb and 0.1 Å for F", "note": "The lattice lengths are the unstrained crystal's, and the bare levels the strained film's.", "hse06_gap_eV": 7.74, "r2scan_rvv10_gap_without_spin_orbit_coupling_eV": 6.35, "spin_orbit_coupling_included": true, "bare_ionisation_energy_eV": 7.21, "bare_electron_affinity_eV": -0.53}, "fit": "6 cells of RbF(100) on 2 of Ba₃V₂O₈(01-12), with [011] along [01-1-1], in 90.1 Å² and 188 atoms; the film is strained by −0.9% and −3.0% in the plane and +1.1% along its normal", "values": {"valence_offset_eV": -1.25, "conduction_offset_eV": 1.15, "work_of_separation_J_per_m2": 0.43, "shortest_distance_across_A": 2.6, "interface_dipole_eV": -0.87, "alignment": "straddling (type I), with the lower conduction edge in Ba₃V₂O₈ and the higher valence edge in Ba₃V₂O₈"}, "standard_errors": {}, "definitions": {"valence_offset_eV": "The film's valence edge less the substrate's.", "conduction_offset_eV": "The film's conduction edge less the substrate's.", "work_of_separation_J_per_m2": "The energy to part the interface into two relaxed slabs, with the film still strained.", "shortest_distance_across_A": "The shortest distance between an atom of the substrate and one of the film.", "interface_dipole_eV": "How far joining raises the film's levels against the substrate's, from where a common vacuum level puts them."}, "search": ["the learned potential PET-MAD, with D3's dispersion, relaxed 32 placings, and has a work of separation of 0.47 J/m² for this one", "Ba₃V₂O₈ ends, before relaxing and in one cell of its face, in BaO, O at 0.5 Å, V at 1.2 Å, BaO₄ at 2.1 Å", "RbF ends, before relaxing and in one cell of its face, in RbF, RbF at 2.8 Å"], "other_endings": [], "bonding": "shortest distance across 2.60 Å (F–Ba, the film's atom first); contacts within 1.17 times their covalent radii and 0.7 Å of both atoms' shortest: F–Ba 3.3 per nm² at 2.60–2.66 Å, Rb–O 5.5 per nm² at 2.67–3.04 Å", "structure": {"cell_A": [[0.0, 7.834, 0.0], [-11.502, 0.0, 0.0], [0.0, 0.0, 51.2]], "symbols": "O Ba O V O O Ba O O V O Ba O O Ba O V O O Ba O O V O Ba O O Ba O V O O Ba O O V O Ba O O Ba O V O O Ba O O V O Ba O O Ba O V O O Ba O O V O Ba O O Ba O V O O Ba O O V O Ba O O Ba O V O O Ba O O V O Ba O O Ba O V O O Ba O O V O Ba O Rb F Rb F Rb F Rb F Rb F Rb F Rb F Rb F Rb F Rb F Rb F Rb F Rb F Rb F Rb F Rb F Rb F Rb F Rb F Rb F Rb F Rb F Rb F Rb F Rb F Rb F Rb F Rb F Rb F Rb F Rb F Rb F Rb F Rb F Rb F Rb F Rb F Rb F Rb F Rb F Rb F Rb F", "substrate_atoms": 104, "positions_from_the_learned_potential_A": [[-5.76, 6.18, 6.9], [-2.88, 5.49, 7.47], [-5.78, 1.03, 7.71], [-5.76, 7.28, 8.19], [-4.29, 3.85, 9.0], [-1.46, 3.85, 9.0], [-2.87, 1.53, 9.23], [-1.45, 7.01, 9.16], [-4.3, 7.02, 9.14], [-5.75, 3.64, 9.88], [-11.5, 2.11, 10.63], [-2.87, 5.39, 10.98], [-5.75, 4.82, 11.12], [-2.88, 0.28, 11.55], [-5.75, 7.56, 11.71], [-2.87, 3.01, 12.05], [-2.88, 1.48, 12.78], [-1.48, 5.93, 13.47], [-4.27, 5.93, 13.47], [-5.75, 3.61, 13.61], [-4.27, 1.3, 13.76], [-1.48, 1.3, 13.76], [-2.88, 5.74, 14.45], [-2.88, 4.2, 15.17], [-0.0, 7.49, 15.46], [-2.88, 6.95, 15.67], [-5.75, 2.38, 16.07], [-2.88, 1.84, 16.28], [-5.75, 5.14, 16.57], [-5.75, 3.59, 17.29], [-4.35, 0.2, 17.98], [-1.4, 0.2, 17.98], [-2.88, 5.72, 18.12], [-1.4, 3.41, 18.27], [-4.35, 3.41, 18.27], [-5.75, 0.02, 18.96], [-0.02, 6.32, 19.68], [-2.85, 1.77, 20.07], [-5.71, 1.24, 20.17], [-2.98, 4.51, 20.66], [-5.76, 3.94, 20.79], [-3.02, 7.23, 21.23], [-2.92, 5.68, 21.93], [-1.48, 2.34, 22.46], [-4.23, 2.04, 23.04], [-5.75, 7.73, 22.42], [-4.32, 5.45, 22.9], [-1.41, 5.5, 22.72], [-2.61, 1.99, 23.72], [-2.16, 0.44, 24.26], [-11.34, 4.08, 24.35], [-2.37, 3.11, 24.96], [-0.01, 6.18, 6.9], [-8.63, 5.49, 7.47], [-0.03, 1.03, 7.71], [-0.01, 7.28, 8.19], [-10.04, 3.85, 9.0], [-7.21, 3.85, 9.0], [-8.62, 1.53, 9.23], [-7.2, 7.01, 9.16], [-10.05, 7.02, 9.14], [-11.5, 3.64, 9.88], [-5.75, 2.11, 10.63], [-8.62, 5.39, 10.98], [-0.0, 4.82, 11.12], [-8.63, 0.28, 11.55], [-11.5, 7.56, 11.71], [-8.62, 3.01, 12.05], [-8.63, 1.48, 12.78], [-7.23, 5.93, 13.47], [-10.03, 5.93, 13.47], [0.0, 3.61, 13.61], [-10.03, 1.3, 13.76], [-7.23, 1.3, 13.76], [-8.63, 5.74, 14.45], [-8.63, 4.2, 15.17], [-5.75, 7.49, 15.46], [-8.63, 6.95, 15.67], [0.0, 2.38, 16.07], [-8.63, 1.84, 16.28], [-11.5, 5.14, 16.57], [0.0, 3.59, 17.29], [-10.1, 0.2, 17.98], [-7.15, 0.2, 17.98], [-8.63, 5.72, 18.12], [-7.15, 3.41, 18.27], [-10.1, 3.41, 18.27], [0.0, 0.02, 18.96], [-5.74, 6.33, 19.71], [-8.65, 1.78, 19.98], [-0.01, 1.22, 20.18], [-8.57, 4.5, 20.58], [-0.04, 3.97, 20.77], [-8.5, 7.22, 21.04], [-8.6, 5.7, 21.81], [-7.27, 2.12, 22.53], [-10.08, 2.37, 22.41], [-0.03, 0.01, 22.56], [-10.08, 5.55, 22.65], [-7.18, 5.47, 22.74], [-8.76, 1.99, 23.43], [-9.06, 0.43, 24.0], [-5.95, 3.67, 24.39], [-8.73, 3.15, 24.67], [-8.21, 3.1, 44.3], [-10.13, 1.14, 44.24], [-10.12, 1.15, 41.47], [-8.2, 7.02, 41.5], [-0.54, 7.01, 38.65], [-10.13, 1.14, 38.65], [-10.13, 1.14, 35.82], [-0.54, 3.1, 35.82], [-0.54, 7.01, 33.0], [-10.13, 1.14, 33.0], [-10.1, 1.12, 30.2], [-0.5, 7.01, 30.16], [-0.57, 7.1, 27.29], [-10.1, 1.14, 27.49], [-4.38, 3.1, 44.3], [-6.29, 1.14, 44.24], [-6.28, 1.15, 41.47], [-4.37, 7.02, 41.5], [-8.21, 7.01, 38.65], [-6.29, 1.14, 38.65], [-6.29, 1.14, 35.82], [-8.21, 3.1, 35.82], [-8.21, 7.01, 33.0], [-6.29, 1.14, 33.0], [-6.3, 1.11, 30.16], [-8.2, 6.98, 30.11], [-8.3, 7.13, 26.35], [-6.12, 1.61, 26.07], [-0.54, 3.1, 44.3], [-2.46, 1.14, 44.24], [-2.45, 1.15, 41.47], [-0.54, 7.02, 41.5], [-4.38, 7.01, 38.65], [-2.46, 1.14, 38.65], [-2.46, 1.14, 35.82], [-4.38, 3.1, 35.82], [-4.38, 7.01, 33.0], [-2.46, 1.14, 33.0], [-2.49, 1.08, 30.29], [-4.45, 7.03, 30.31], [-3.96, 7.03, 26.16], [-2.62, 0.97, 27.66], [-8.21, 7.01, 44.3], [-10.13, 5.06, 44.24], [-10.12, 5.06, 41.47], [-8.2, 3.1, 41.5], [-0.54, 3.1, 38.65], [-10.13, 5.05, 38.65], [-10.13, 5.05, 35.82], [-0.54, 7.01, 35.82], [-0.54, 3.1, 33.0], [-10.13, 5.05, 33.0], [-10.13, 5.07, 30.14], [-0.54, 3.12, 30.21], [-0.75, 2.92, 27.52], [-10.47, 4.94, 26.64], [-4.38, 7.01, 44.3], [-6.29, 5.06, 44.24], [-6.28, 5.06, 41.47], [-4.37, 3.1, 41.5], [-8.21, 3.1, 38.65], [-6.29, 5.05, 38.65], [-6.29, 5.05, 35.82], [-8.21, 7.01, 35.82], [-8.21, 3.1, 33.0], [-6.29, 5.05, 33.0], [-6.26, 5.11, 30.04], [-8.17, 3.13, 30.1], [-8.3, 3.13, 27.31], [-6.18, 5.05, 26.58], [-0.54, 7.01, 44.3], [-2.46, 5.06, 44.24], [-2.45, 5.06, 41.47], [-0.54, 3.1, 41.5], [-4.38, 3.1, 38.65], [-2.46, 5.05, 38.65], [-2.46, 5.05, 35.82], [-4.38, 7.01, 35.82], [-4.38, 3.1, 33.0], [-2.46, 5.05, 33.0], [-2.5, 5.12, 30.2], [-4.43, 3.09, 30.14], [-4.16, 3.12, 27.38], [-2.4, 5.15, 27.5]], "relaxed_positions_A": [[-5.76, 6.18, 6.9], [-2.88, 5.49, 7.47], [-5.78, 1.03, 7.71], [-5.76, 7.28, 8.19], [-4.29, 3.85, 9.0], [-1.46, 3.85, 9.0], [-2.87, 1.53, 9.23], [-1.45, 7.01, 9.16], [-4.3, 7.02, 9.14], [-5.75, 3.64, 9.88], [-11.5, 2.11, 10.63], [-2.87, 5.39, 10.98], [-5.75, 4.82, 11.12], [-2.88, 0.28, 11.55], [-5.75, 7.56, 11.71], [-2.87, 3.01, 12.05], [-2.88, 1.48, 12.78], [-1.48, 5.93, 13.47], [-4.27, 5.93, 13.47], [-5.75, 3.61, 13.61], [-4.27, 1.3, 13.76], [-1.48, 1.3, 13.76], [-2.88, 5.74, 14.45], [-2.88, 4.2, 15.17], [0.0, 7.49, 15.46], [-2.88, 6.95, 15.67], [-5.75, 2.38, 16.07], [-2.88, 1.84, 16.28], [-5.75, 5.14, 16.57], [-5.75, 3.59, 17.29], [-4.35, 0.2, 17.98], [-1.4, 0.2, 17.98], [-2.88, 5.72, 18.12], [-1.4, 3.41, 18.27], [-4.35, 3.41, 18.27], [-5.75, 0.02, 18.96], [-0.02, 6.33, 19.69], [-2.86, 1.76, 20.08], [-5.71, 1.24, 20.17], [-2.97, 4.5, 20.66], [-5.76, 3.95, 20.8], [-3.0, 7.22, 21.22], [-2.92, 5.67, 21.93], [-1.48, 2.35, 22.47], [-4.23, 2.04, 23.02], [-5.75, 7.73, 22.42], [-4.32, 5.44, 22.89], [-1.42, 5.49, 22.73], [-2.62, 1.98, 23.72], [-2.17, 0.44, 24.26], [-11.35, 4.07, 24.36], [-2.4, 3.1, 24.97], [-0.01, 6.18, 6.9], [-8.63, 5.49, 7.47], [-0.03, 1.03, 7.71], [-0.01, 7.28, 8.19], [-10.04, 3.85, 9.0], [-7.21, 3.85, 9.0], [-8.62, 1.53, 9.23], [-7.2, 7.01, 9.16], [-10.05, 7.02, 9.14], [-11.5, 3.64, 9.88], [-5.75, 2.11, 10.63], [-8.62, 5.39, 10.98], [0.0, 4.82, 11.12], [-8.63, 0.28, 11.55], [-11.5, 7.56, 11.71], [-8.62, 3.01, 12.05], [-8.63, 1.48, 12.78], [-7.23, 5.93, 13.47], [-10.03, 5.93, 13.47], [0.0, 3.61, 13.61], [-10.03, 1.3, 13.76], [-7.23, 1.3, 13.76], [-8.63, 5.74, 14.45], [-8.63, 4.2, 15.17], [-5.75, 7.49, 15.46], [-8.63, 6.95, 15.67], [0.0, 2.38, 16.07], [-8.63, 1.84, 16.28], [-11.5, 5.14, 16.57], [0.0, 3.59, 17.29], [-10.1, 0.2, 17.98], [-7.15, 0.2, 17.98], [-8.63, 5.72, 18.12], [-7.15, 3.41, 18.27], [-10.1, 3.41, 18.27], [0.0, 0.02, 18.96], [-5.74, 6.33, 19.71], [-8.64, 1.78, 19.98], [-0.01, 1.23, 20.17], [-8.58, 4.49, 20.59], [-0.04, 3.97, 20.77], [-8.51, 7.21, 21.03], [-8.6, 5.69, 21.81], [-7.27, 2.12, 22.52], [-10.08, 2.37, 22.41], [-0.03, -0.01, 22.54], [-10.09, 5.54, 22.65], [-7.19, 5.46, 22.75], [-8.76, 1.99, 23.43], [-9.05, 0.42, 24.0], [-5.94, 3.67, 24.4], [-8.72, 3.14, 24.67], [-8.21, 3.1, 44.28], [-10.13, 1.14, 44.22], [-10.12, 1.15, 41.45], [-8.21, 7.03, 41.48], [-0.54, 7.02, 38.63], [-10.13, 1.14, 38.63], [-10.13, 1.14, 35.8], [-0.54, 3.1, 35.8], [-0.54, 7.02, 32.98], [-10.13, 1.14, 32.98], [-10.1, 1.12, 30.18], [-0.5, 7.01, 30.14], [-0.58, 7.11, 27.28], [-10.1, 1.14, 27.47], [-4.38, 3.1, 44.28], [-6.29, 1.14, 44.22], [-6.29, 1.15, 41.45], [-4.37, 7.03, 41.48], [-8.21, 7.02, 38.63], [-6.29, 1.14, 38.63], [-6.29, 1.14, 35.8], [-8.21, 3.1, 35.8], [-8.21, 7.02, 32.98], [-6.29, 1.14, 32.98], [-6.3, 1.11, 30.15], [-8.2, 6.99, 30.11], [-8.29, 7.14, 26.36], [-6.13, 1.61, 26.07], [-0.54, 3.1, 44.28], [-2.46, 1.14, 44.22], [-2.45, 1.15, 41.45], [-0.54, 7.03, 41.48], [-4.38, 7.02, 38.63], [-2.46, 1.14, 38.63], [-2.46, 1.14, 35.8], [-4.38, 3.1, 35.8], [-4.38, 7.02, 32.98], [-2.46, 1.14, 32.98], [-2.5, 1.08, 30.27], [-4.45, 7.03, 30.29], [-3.97, 7.03, 26.17], [-2.62, 0.97, 27.65], [-8.21, 7.02, 44.28], [-10.13, 5.06, 44.22], [-10.12, 5.07, 41.45], [-8.21, 3.11, 41.48], [-0.54, 3.1, 38.63], [-10.13, 5.06, 38.63], [-10.13, 5.06, 35.8], [-0.54, 7.02, 35.8], [-0.54, 3.1, 32.98], [-10.13, 5.06, 32.98], [-10.13, 5.08, 30.13], [-0.54, 3.12, 30.2], [-0.75, 2.92, 27.51], [-10.46, 4.94, 26.65], [-4.38, 7.02, 44.28], [-6.29, 5.06, 44.22], [-6.29, 5.07, 41.45], [-4.37, 3.11, 41.48], [-8.21, 3.1, 38.63], [-6.29, 5.06, 38.63], [-6.29, 5.06, 35.8], [-8.21, 7.02, 35.8], [-8.21, 3.1, 32.98], [-6.29, 5.06, 32.98], [-6.27, 5.11, 30.04], [-8.18, 3.13, 30.1], [-8.3, 3.13, 27.31], [-6.18, 5.05, 26.58], [-0.54, 7.02, 44.28], [-2.46, 5.06, 44.22], [-2.45, 5.07, 41.45], [-0.54, 3.11, 41.48], [-4.38, 3.1, 38.63], [-2.46, 5.06, 38.63], [-2.46, 5.06, 35.8], [-4.38, 7.02, 35.8], [-4.38, 3.1, 32.98], [-2.46, 5.06, 32.98], [-2.5, 5.13, 30.18], [-4.42, 3.1, 30.13], [-4.16, 3.11, 27.37], [-2.4, 5.15, 27.49]], "largest_force_eV_per_A": 0.012}, "notes_on_the_results": {"warnings": ["The joined cell has rearranged, moving an atom of F in RbF by 1.4 Å, and another search could end elsewhere."]}, "run_times": ["structure search with the learned potential PET-MAD and D3 (188 atoms): 535 s on 16 vCPUs (AMD EPYC).", "r²SCAN+rVV10 potentials and edges of a bulk crystal in our DFT code, 2 runs (2 to 13 atoms): 6 to 7 s each on 16 vCPUs (AMD EPYC).", "HSE06 band edges of a bulk crystal in our DFT code, 2 runs (2 to 13 atoms): 4 to 21 s each on 16 vCPUs (AMD EPYC).", "r²SCAN+rVV10 relaxation of a slab in our DFT code, 3 runs (84 to 188 atoms): 37 to 221 s each on 16 vCPUs (AMD EPYC).", "r²SCAN+rVV10 single point of a slab in our DFT code, 3 runs (84 to 188 atoms): 21 to 228 s each on 16 vCPUs (AMD EPYC, Intel Xeon)."]}